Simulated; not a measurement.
{"material": "Fm-3m Ir₂P(110) on P2₁2₁2₁ Ag₂GeO₃(001)", "family": "metals on semiconductors and insulators", "design": {"substrate": "Ag2GeO3", "film": "Ir2P", "fit": 1}, "method": "One abrupt interface between two stoichiometric slabs in vacuum, at 0 K, with the film strained to the substrate. Indices are on the axes of each space group's standard setting. Each crystal was relaxed beforehand in r²SCAN+rVV10 in VASP. The learned potential PET-MAD ranked its faces and endings, and with D3 chose the arrangement, and but for magnetic metals and some other magnets set the film's thinning and inner displacements and each slab's far face, which DFT holds as they are. r²SCAN+rVV10 in our DFT code (PAW, 480 eV, dipole correction) relaxed up to 6 Å on each side of the interface, and the same atoms of each slab alone, for up to three pairs of endings. The values are those of the pair with the highest work of separation less the cost of its two cuts, which is the potential's less what the bare slabs gain in DFT. Band edges are those of the unstrained bulk crystals in HSE06, plus any spin–orbit shift from r²SCAN in VASP, lined up by the atoms' potentials in each slab's middle, and followed to the interface along any field there.", "check_against_measurements": {"summary": "The barriers were compared with published measurements on 249 pairs, whatever face was measured and with a pair's two barriers related by its measured gap, and were 0.45 eV off for electrons and 0.53 for holes (root mean square), with the largest misses on wide gaps. Their differences between two substrates under one metal beat predicting none, though for electrons only narrowly without the gaps of over 5 eV, but those between two metals on one substrate didn't: they were 0.44 eV off against 0.38, though 70% of those measured at 0.2 eV or more had the right sign. The works were compared with those of 62 pairs, mostly from liquid drops on ceramics or glass and then raised by 28% (the median by which the solid metals' calculated surface energies exceed their liquids' measured surface tensions), and were 0.76 J/m² too high on average, most of all on nitrides, SiC and diamond, and their differences were worse than predicting none (1.04 against 0.54 J/m²). The dipole is unchecked. Where two metals' barriers were calculated to differ by 0.65 eV or more, the measured difference was typically a third of that, so a ranking of metals is the calculation's, and may not hold in real contacts. The 25 electron barriers that were calculated at 0.6 eV or less, with 1.5 eV or more for holes, were 0.5 eV too low on average. About a fifth of the library was added after this comparison: most of its magnets, ordered alloys and semimetals, every crystal of over 24 atoms, and those with Pr, Nd or a noble gas. Eleven electron barriers with those metals, seven of them Cr's, were then 0.77 eV off, or 0.43 without Cr on BN, which was 2.2 eV too low. Three more were stopped unfinished.", "properties": {"electron barrier": {"bar": "missed, with an error in a change of substrate of 0.63 eV, against a bar of 0.40 and 1.31 for predicting no change", "least_change_taken_as_resolved": "0.65 eV"}, "hole barrier": {"bar": "missed, with an error in a change of substrate of 0.80 eV, against a bar of 0.40 and 1.71 for predicting no change", "least_change_taken_as_resolved": "0.8 eV"}}, "failed": {"a barrier's change between two metals on one substrate": "an error of 0.44 eV, against a bar of 0.40 and 0.38 for predicting no change", "work of separation": "an error in a change of 1.04 J/m², against a bar of 0.45 and 0.54 for predicting no change"}}, "known_limit": "Against measurements of liquid metals on crystals with a gap, this method's works of separation did worse than predicting no change. They are those of ideal, clean faces, and can be many times the measured ones, above all on diamond, SiC and nitrides.", "warnings": ["Nothing tests how far the two crystals would react in time, or whether this interface could be grown. Other faces, endings or oxygen contents can give very different values."], "caution": "Some of these results are doubtful; see the notes after them.", "substrate": {"formula": "Ag2GeO3", "space_group": "P2_12_12_1", "lattice_lengths_A": [4.652, 6.931, 10.489], "face": "(001)", "cells_in_the_ending": 1, "outer_planes_before_relaxing": "AgO, Ag at 1.1 Å, GeO₂ at 1.8 Å, GeO₂ at 2.9 Å", "on_the_relaxed_bare_face": "each element's outermost atom lies at a depth of 0.0 Å for O, 0.6 Å for Ag and 1.5 Å for Ge", "hse06_gap_eV": 1.24, "r2scan_rvv10_gap_without_spin_orbit_coupling_eV": 0.4, "spin_orbit_coupling_included": true, "bare_ionisation_energy_eV": 7.03, "bare_electron_affinity_eV": 5.79}, "film": {"formula": "Ir2P", "space_group": "Fm-3m", "lattice_lengths_A": [5.531, 5.531, 5.531], "face": "(110)", "cells_in_the_ending": 1, "outer_planes_before_relaxing": "Ir₂P, Ir₂P at 2.0 Å", "on_the_relaxed_bare_face": "each element's outermost atom lies at a depth of 0.0 Å for P and 0.0 Å for Ir", "note": "The lattice lengths are the unstrained crystal's, and the bare levels the strained film's.", "bare_work_function_eV": 5.14}, "fit": "3 cells of Ir₂P(110) on 2 of Ag₂GeO₃(001), with [1-1-2] along [010], in 64.5 Å² and 174 atoms; the film is strained by +2.3% and −2.9% in the plane and +0.9% along its normal", "values": {"electron_barrier_eV": 0.3, "hole_barrier_eV": 0.94, "work_of_separation_J_per_m2": 2.04, "shortest_distance_across_A": 2.04, "interface_dipole_eV": -0.95}, "standard_errors": {}, "definitions": {"electron_barrier_eV": "The substrate's conduction edge less the Fermi level.", "hole_barrier_eV": "The Fermi level less the substrate's valence edge.", "work_of_separation_J_per_m2": "The energy to part the interface into two relaxed slabs, with the film still strained.", "shortest_distance_across_A": "The shortest distance between an atom of the substrate and one of the film.", "interface_dipole_eV": "How far joining raises the film's levels against the substrate's, from where a common vacuum level puts them."}, "search": ["the learned potential PET-MAD, with D3's dispersion, relaxed 32 placings, and has a work of separation of 2.14 J/m² for this one", "Ag₂GeO₃ ends, before relaxing and in one cell of its face, in AgO, Ag at 1.1 Å, GeO₂ at 1.8 Å, GeO₂ at 2.9 Å", "Ir₂P ends, before relaxing and in one cell of its face, in Ir₂P, Ir₂P at 2.0 Å"], "other_endings": [], "bonding": "shortest distance across 2.04 Å (Ir–O, the film's atom first); contacts within 1.17 times their covalent radii and 0.7 Å of both atoms' shortest: Ir–O 3.1 per nm² at 2.04–2.07 Å, P–Ag 3.1 per nm² at 2.48–2.50 Å, Ir–Ag 12.4 per nm² at 2.70–2.95 Å", "structure": {"cell_A": [[0.0, 6.931, 0.0], [-9.303, 0.0, 0.0], [0.0, 0.0, 50.4]], "symbols": "Ag O Ag Ge O O O O Ge Ag O Ag Ag O Ag Ge O O O O Ge Ag O Ag Ag O Ag Ge O O O O Ge Ag O Ag Ag O Ag Ge O O O O Ge Ag O Ag Ag O Ag Ge O O O O Ge Ag O Ag Ag O Ag Ge O O O O Ge Ag O Ag Ag O Ag Ge O O O O Ge Ag O Ag Ag O Ag Ge O O O O Ge Ag O Ag Ag O Ag Ge O O O O Ge Ag O Ag Ag O Ag Ge O O O O Ge Ag O Ag Ir Ir P Ir Ir P Ir Ir P Ir Ir P Ir Ir P Ir Ir P Ir Ir P Ir Ir P Ir Ir P Ir Ir P Ir Ir P Ir Ir P Ir Ir P Ir Ir P Ir Ir P Ir Ir P Ir Ir P Ir Ir P", "substrate_atoms": 120, "positions_from_the_learned_potential_A": [[-2.36, 1.2, 7.37], [-3.54, 6.43, 6.74], [-4.7, 2.59, 8.13], [-4.34, 6.1, 8.19], [-0.84, 4.72, 8.23], [-0.5, 0.56, 8.85], [-2.65, 2.81, 9.13], [-3.24, 5.65, 9.57], [-2.03, 4.37, 9.53], [-1.87, 0.8, 10.42], [-1.33, 4.38, 11.15], [-4.53, 2.71, 11.36], [-0.02, 6.12, 11.8], [-3.25, 0.98, 12.02], [-2.75, 4.35, 12.92], [-2.43, 0.9, 13.56], [-1.29, 2.28, 13.6], [-1.64, 6.32, 13.82], [-3.96, 4.08, 14.65], [-3.61, 1.19, 14.87], [-0.11, 2.56, 14.91], [-0.42, 6.05, 15.55], [-0.93, 2.49, 16.45], [-2.41, 4.2, 16.6], [-2.24, 0.74, 17.11], [-3.72, 5.96, 17.26], [-4.23, 2.58, 18.16], [-4.55, 6.03, 18.81], [-1.04, 4.65, 18.84], [-0.69, 0.61, 19.06], [-3.01, 2.85, 19.89], [-3.37, 5.74, 20.12], [-2.22, 4.37, 20.15], [-1.9, 0.88, 20.79], [-1.4, 4.44, 21.7], [-4.56, 2.73, 21.85], [-0.09, 6.19, 22.35], [-3.25, 0.98, 22.5], [-2.75, 4.35, 23.41], [-2.43, 0.9, 24.05], [-1.29, 2.28, 24.08], [-1.64, 6.32, 24.31], [-3.96, 4.08, 25.13], [-3.61, 1.19, 25.36], [-0.11, 2.56, 25.39], [-0.42, 6.05, 26.04], [-0.97, 2.47, 26.91], [-2.42, 4.25, 27.06], [-2.18, 0.72, 27.64], [-3.72, 6.05, 27.78], [-4.24, 2.5, 28.54], [-4.49, 5.97, 29.36], [-1.01, 4.58, 29.19], [-0.65, 0.48, 29.84], [-2.89, 2.61, 30.17], [-3.25, 5.53, 30.58], [-2.15, 4.14, 30.51], [-2.14, 0.63, 31.6], [-1.07, 4.07, 31.86], [-4.7, 1.77, 31.59], [-7.01, 1.2, 7.37], [-8.19, 6.43, 6.74], [-0.05, 2.59, 8.13], [-8.99, 6.1, 8.19], [-5.49, 4.72, 8.23], [-5.15, 0.56, 8.85], [-7.3, 2.81, 9.13], [-7.89, 5.65, 9.57], [-6.68, 4.37, 9.53], [-6.52, 0.8, 10.42], [-5.98, 4.38, 11.15], [-9.18, 2.71, 11.36], [-4.67, 6.12, 11.8], [-7.9, 0.98, 12.02], [-7.4, 4.35, 12.92], [-7.08, 0.9, 13.56], [-5.94, 2.28, 13.6], [-6.29, 6.32, 13.82], [-8.62, 4.08, 14.65], [-8.26, 1.19, 14.87], [-4.76, 2.56, 14.91], [-5.07, 6.05, 15.55], [-5.58, 2.49, 16.45], [-7.06, 4.2, 16.6], [-6.89, 0.74, 17.11], [-8.38, 5.96, 17.26], [-8.88, 2.58, 18.16], [-9.2, 6.03, 18.81], [-5.69, 4.65, 18.84], [-5.34, 0.61, 19.06], [-7.67, 2.85, 19.89], [-8.02, 5.74, 20.12], [-6.87, 4.37, 20.15], [-6.56, 0.88, 20.79], [-6.05, 4.44, 21.7], [-9.22, 2.73, 21.85], [-4.74, 6.19, 22.35], [-7.9, 0.98, 22.5], [-7.4, 4.35, 23.41], [-7.08, 0.9, 24.05], [-5.94, 2.28, 24.08], [-6.29, 6.32, 24.31], [-8.62, 4.08, 25.13], [-8.26, 1.19, 25.36], [-4.76, 2.56, 25.39], [-5.07, 6.05, 26.04], [-5.62, 2.46, 26.9], [-7.07, 4.25, 27.05], [-6.82, 0.69, 27.73], [-8.4, 6.02, 27.79], [-8.87, 2.52, 28.54], [-9.17, 5.94, 29.37], [-5.63, 4.61, 29.14], [-5.32, 0.46, 29.85], [-7.46, 2.64, 30.11], [-7.92, 5.51, 30.58], [-6.75, 4.17, 30.46], [-6.82, 6.93, 32.22], [-5.67, 4.18, 31.82], [-8.94, 1.73, 31.62], [-9.14, 3.38, 43.66], [-7.64, 5.66, 43.66], [-8.39, 1.06, 43.66], [-9.16, 6.82, 41.72], [-7.63, 2.21, 41.72], [-8.4, 4.52, 41.76], [-6.06, 1.05, 39.77], [-1.43, 1.05, 39.77], [-8.4, 1.05, 39.75], [-9.16, 6.82, 37.8], [-7.64, 2.2, 37.79], [-8.4, 4.52, 37.83], [-6.06, 1.04, 35.88], [-7.62, 5.67, 35.86], [-8.4, 1.04, 35.79], [-9.14, 6.84, 33.84], [-7.6, 2.21, 33.91], [-8.4, 4.52, 33.98], [-2.94, 5.69, 43.66], [-1.44, 1.04, 43.66], [-2.19, 3.37, 43.66], [-2.96, 2.2, 41.72], [-1.43, 4.52, 41.72], [-2.19, 6.83, 41.76], [-9.16, 3.36, 39.77], [-4.53, 3.36, 39.77], [-2.2, 3.36, 39.75], [-2.96, 2.21, 37.78], [-1.43, 4.51, 37.8], [-2.2, 6.82, 37.82], [-9.18, 3.36, 35.86], [-1.42, 1.05, 35.85], [-2.2, 3.37, 35.76], [-2.96, 2.18, 33.89], [-1.44, 4.5, 33.81], [-2.17, 6.78, 33.94], [-6.04, 1.07, 43.66], [-4.54, 3.35, 43.66], [-5.29, 5.68, 43.66], [-6.06, 4.51, 41.72], [-4.53, 6.83, 41.72], [-5.3, 2.21, 41.76], [-2.96, 5.67, 39.77], [-7.63, 5.67, 39.77], [-5.3, 5.67, 39.75], [-6.06, 4.51, 37.8], [-4.53, 6.82, 37.79], [-5.3, 2.21, 37.83], [-2.94, 5.64, 35.84], [-4.54, 3.38, 35.84], [-5.29, 5.67, 35.76], [-6.1, 4.56, 33.79], [-4.51, 6.84, 33.87], [-5.28, 2.19, 33.98]], "relaxed_positions_A": [[-2.36, 1.2, 7.37], [-3.54, 6.43, 6.74], [-4.7, 2.59, 8.13], [-4.34, 6.1, 8.19], [-0.84, 4.72, 8.23], [-0.5, 0.56, 8.85], [-2.65, 2.81, 9.13], [-3.24, 5.65, 9.57], [-2.03, 4.37, 9.53], [-1.87, 0.8, 10.42], [-1.33, 4.38, 11.15], [-4.53, 2.71, 11.36], [-0.02, 6.12, 11.8], [-3.25, 0.98, 12.02], [-2.75, 4.35, 12.92], [-2.43, 0.9, 13.56], [-1.29, 2.28, 13.6], [-1.64, 6.32, 13.82], [-3.96, 4.08, 14.65], [-3.61, 1.19, 14.87], [-0.11, 2.56, 14.91], [-0.42, 6.05, 15.55], [-0.93, 2.49, 16.45], [-2.41, 4.2, 16.6], [-2.24, 0.74, 17.11], [-3.72, 5.96, 17.26], [-4.23, 2.58, 18.16], [-4.55, 6.03, 18.81], [-1.04, 4.65, 18.84], [-0.69, 0.61, 19.06], [-3.01, 2.85, 19.89], [-3.37, 5.74, 20.12], [-2.22, 4.37, 20.15], [-1.9, 0.88, 20.79], [-1.4, 4.44, 21.7], [-4.56, 2.73, 21.85], [-0.09, 6.19, 22.35], [-3.25, 0.98, 22.5], [-2.75, 4.35, 23.41], [-2.43, 0.9, 24.05], [-1.29, 2.28, 24.08], [-1.64, 6.32, 24.31], [-3.96, 4.08, 25.13], [-3.61, 1.19, 25.36], [-0.11, 2.56, 25.39], [-0.42, 6.05, 26.04], [-0.95, 2.48, 26.92], [-2.42, 4.25, 27.04], [-2.15, 0.72, 27.66], [-3.69, 6.04, 27.77], [-4.24, 2.49, 28.51], [-4.45, 5.95, 29.35], [-0.99, 4.56, 29.19], [-0.64, 0.48, 29.83], [-2.89, 2.58, 30.14], [-3.22, 5.51, 30.57], [-2.14, 4.1, 30.49], [-2.16, 0.7, 31.58], [-1.08, 3.93, 31.85], [-4.76, 1.77, 31.57], [-7.01, 1.2, 7.37], [-8.19, 6.43, 6.74], [-0.05, 2.59, 8.13], [-8.99, 6.1, 8.19], [-5.49, 4.72, 8.23], [-5.15, 0.56, 8.85], [-7.3, 2.81, 9.13], [-7.89, 5.65, 9.57], [-6.68, 4.37, 9.53], [-6.52, 0.8, 10.42], [-5.98, 4.38, 11.15], [-9.18, 2.71, 11.36], [-4.67, 6.12, 11.8], [-7.9, 0.98, 12.02], [-7.4, 4.35, 12.92], [-7.08, 0.9, 13.56], [-5.94, 2.28, 13.6], [-6.29, 6.32, 13.82], [-8.62, 4.08, 14.65], [-8.26, 1.19, 14.87], [-4.76, 2.56, 14.91], [-5.07, 6.05, 15.55], [-5.58, 2.49, 16.45], [-7.06, 4.2, 16.6], [-6.89, 0.74, 17.11], [-8.38, 5.96, 17.26], [-8.88, 2.58, 18.16], [-9.2, 6.03, 18.81], [-5.69, 4.65, 18.84], [-5.34, 0.61, 19.06], [-7.67, 2.85, 19.89], [-8.02, 5.74, 20.12], [-6.87, 4.37, 20.15], [-6.56, 0.88, 20.79], [-6.05, 4.44, 21.7], [-9.22, 2.73, 21.85], [-4.74, 6.19, 22.35], [-7.9, 0.98, 22.5], [-7.4, 4.35, 23.41], [-7.08, 0.9, 24.05], [-5.94, 2.28, 24.08], [-6.29, 6.32, 24.31], [-8.62, 4.08, 25.13], [-8.26, 1.19, 25.36], [-4.76, 2.56, 25.39], [-5.07, 6.05, 26.04], [-5.63, 2.47, 26.9], [-7.08, 4.26, 27.02], [-6.78, 0.68, 27.77], [-8.39, 6.03, 27.79], [-8.84, 2.51, 28.55], [-9.16, 5.94, 29.36], [-5.63, 4.61, 29.1], [-5.28, 0.46, 29.82], [-7.42, 2.64, 30.13], [-7.93, 5.51, 30.57], [-6.73, 4.19, 30.44], [-6.83, 6.91, 32.25], [-5.63, 4.28, 31.79], [-8.92, 1.72, 31.61], [-9.17, 3.39, 43.66], [-7.66, 5.67, 43.66], [-8.42, 1.07, 43.66], [-9.18, 6.83, 41.72], [-7.66, 2.22, 41.72], [-8.42, 4.53, 41.76], [-6.09, 1.06, 39.77], [-1.46, 1.06, 39.77], [-8.43, 1.06, 39.75], [-9.19, 6.83, 37.81], [-7.67, 2.22, 37.8], [-8.43, 4.53, 37.82], [-6.08, 1.06, 35.88], [-7.64, 5.68, 35.86], [-8.43, 1.05, 35.85], [-9.16, 6.85, 33.86], [-7.64, 2.22, 33.94], [-8.43, 4.55, 33.96], [-2.97, 5.7, 43.66], [-1.46, 1.05, 43.66], [-2.22, 3.38, 43.66], [-2.98, 2.21, 41.72], [-1.46, 4.53, 41.72], [-2.22, 6.84, 41.76], [-9.19, 3.37, 39.77], [-4.56, 3.37, 39.77], [-2.22, 3.37, 39.75], [-2.99, 2.22, 37.78], [-1.46, 4.53, 37.8], [-2.22, 6.83, 37.8], [-9.21, 3.38, 35.84], [-1.44, 1.06, 35.84], [-2.23, 3.39, 35.76], [-2.99, 2.17, 33.9], [-1.46, 4.51, 33.77], [-2.19, 6.79, 33.91], [-6.07, 1.08, 43.66], [-4.56, 3.36, 43.66], [-5.32, 5.69, 43.66], [-6.08, 4.52, 41.72], [-4.56, 6.84, 41.72], [-5.32, 2.22, 41.76], [-2.99, 5.68, 39.77], [-7.66, 5.68, 39.77], [-5.32, 5.68, 39.75], [-6.08, 4.51, 37.8], [-4.55, 6.82, 37.79], [-5.32, 2.22, 37.82], [-2.96, 5.66, 35.81], [-4.57, 3.41, 35.82], [-5.32, 5.68, 35.77], [-6.15, 4.58, 33.77], [-4.55, 6.89, 33.88], [-5.33, 2.24, 33.96]], "largest_force_eV_per_A": 0.038}, "notes_on_the_results": {"warnings": ["The joined cell has rearranged, moving an atom of Ag in Ag₂GeO₃ by 1.3 Å, and another search could end elsewhere.", "The crystals have begun to react or mix, and the values include that. These atoms have lost at least half of their shortest bonds to their own crystal, and are bonded to the other: 1 Ag of Ag₂GeO₃ (from O to Ir)."]}, "run_times": ["structure search with the learned potential PET-MAD and D3 (174 atoms): 500 s on 16 vCPUs (AMD EPYC).", "r²SCAN+rVV10 potentials and edges of a bulk crystal in our DFT code (24 atoms): 10 s on 16 vCPUs (AMD EPYC).", "HSE06 band edges of a bulk crystal in our DFT code (24 atoms): 21 s on 60 vCPUs (AMD EPYC).", "r²SCAN+rVV10 relaxation of a slab in our DFT code, 3 runs (54 to 174 atoms): 58 to 678 s each on 16 vCPUs (AMD EPYC).", "r²SCAN+rVV10 single point of a slab in our DFT code (174 atoms): 425 s on 60 vCPUs (AMD EPYC).", "r²SCAN+rVV10 single point of a slab in our DFT code, 2 runs (54 to 120 atoms): 52 to 395 s each on 16 vCPUs (AMD EPYC, Intel Xeon)."]}